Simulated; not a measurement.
{"reaction": "HfH3(CH3O) + H2 → HfH4 + CH3OH", "what": "Hydrogenolysis in the gas: one H of H2 takes the place of CH3O on Hf, and that leaves with the other.", "about": "One reaction of two uncharged molecules in the gas. The first is a precursor for atomic layer or chemical vapour deposition, a fragment of one or the product of its earlier exchanges, and the other a co-reactant, etchant, by-product or radical that it may meet. Such reactions run where doses overlap, and are only analogues of those on a surface. The reaction was listed by rule, so the same pair may react faster in another way, and its molecules may never have been made. Each is taken as a monomer, though some, such as BH3 and many of Al's, dimerise. Formulas show which atoms are joined, and no multiple bonds.", "method": {"program": "PySCF 2.15.1, in Gaussian basis sets with density fitting. Elements beyond Kr have scalar-relativistic core potentials, and lighter ones no relativity.", "search": "The learned potential OrbMol-v2 searched each molecule's shapes, conformers and spins. It sought the path from random guesses with the bonds half made, and by drawing the free molecules together, and followed each saddle down on both sides. Isomers of one complex are taken to interconvert freely.", "structures": "The lowest few forms of each molecule and the lowest path's saddles were relaxed in ωB97X-D3(BJ), in def2-TZVP with def2-SVP on C and H. So were that path's intermediates, and the reactants' complex and the deepest one where the potential binds them by over 34 kJ/mol, in one whole spin. That functional also gave the harmonic vibrations (by finite differences), the dipoles, the Mayer bond orders and the Hirshfeld charges, whose free atoms are spherical, spin-restricted Hartree–Fock ones.", "energies": "Single points on those structures in def2-TZVPD, with no counterpoise correction. ωB97M-V is the main method, and each molecule has the spin that is lowest in it. Open shells are unrestricted, and so is a singlet saddle, pair's complex or molecule with a partly filled d shell, where ωB97X-D3(BJ) finds that lower. Those states were tested for stability only in that functional, from which the others start. The d⁰ molecules of Cr, Ru and Os were tested too, unless a doubt says otherwise, but are taken as open shells only where all four functionals prefer that by 8 kJ/mol or more, since exact exchange favours it. Other singlet molecules are restricted and untested. r²SCAN has no exact exchange, and usually puts barriers too low. Spin–orbit coupling is left out, but for the levels of free O, OH and halogen atoms, which are from separate first-order PBE0 runs in our DFT code.", "CCSD(T)": "On restricted Hartree–Fock orbitals with a frozen core, in def2-TZVPP, plus MP2's change on going to def2-QZVPP. It isn't extrapolated to a complete basis. Transition metals' outer s and p shells, and the d shells of Ga to Br and In to I, are correlated in these valence bases with no counterpoise correction, which overbinds their saddles and complexes (by up to 26 kJ/mol, or 39%, in a few tests in MP2).", "thermal_terms": "Ideal gases at 1 bar, of rigid rotors with unscaled harmonic vibrations, each in one conformer. The entropy of modes under about 100 cm⁻¹ is damped by Grimme's formula. All the methods share these terms.", "rates": "Transition-state theory from the free reactants over each saddle, with Eckart's tunnelling. That is in series with their meeting, as hard spheres 5 Å across, and with the products' parting, by detailed balance with such a meeting (or for a single product, with its falling apart at kT/h). They're forward rates, in the limit of high pressure, with any complex in a steady state. An error of 10 kJ/mol changes one eightfold at 300 °C. The shared entropies' error can be tenfold too, and isn't in the spread."}, "known_errors": ["Against measurements on small molecules, ωB97M-V missed three of our five marks. Its reaction enthalpies are off by 7 kJ/mol on average (8%) in 27 cases with no transition metal, which passed, and by 20 (24%) in 14 with one, which missed. Its 16 rates of abstraction are off threefold on average, which passed. Its 12 other rates are off twentyfold, and their changes between like cases by 106%, which missed. The worst are its only two of transition metals: Ti(NMe2)4 with NH3 is ten million times too slow, for no known reason, and Fe(CO)4 with H2, which changes spin, 20,000 times too fast. Its 20 activation energies are off by 7 kJ/mol (42%), which missed. In that order CCSD(T), which lacks that Ti case, is off by 6%, 16%, elevenfold, eightfold and 21%. Four more cases have no calculated rate. Nearly all the rates are of silanes and germanes, and none is of Mo, W, Ru, Rh or Ir, nor of an exchange between centres, a silylation, an addition to an oxo or a transfer of O.", "In 47 random cases with a rate, most of them small, a separate search from other random starts gave one over ten times higher in 1 (2%), by 300,000 times, and over ten times lower in 2.", "DFT refines only the potential's lowest saddle for a stage, unless that fails. "], "molecules": {"HfH3(CH3O)": {"spin": "singlet", "reacting_bonds": ["Hf–O 1.88 Å, order 1.14"], "charges_e": ["Hf +0.73"], "dipole_D": 2.43, "symmetry_number": 3}, "H2": {"spin": "singlet", "reacting_bonds": ["H–H 0.76 Å, order 1.00"], "dipole_D": 0.0, "symmetry_number": 2}, "HfH4": {"spin": "singlet", "reacting_bonds": ["Hf–H 1.85 Å, order 0.96"], "charges_e": ["Hf +0.76"], "dipole_D": 0.01, "symmetry_number": 12}, "CH3OH": {"spin": "singlet", "reacting_bonds": ["H–O 0.96 Å, order 0.98"], "dipole_D": 1.78, "symmetry_number": 1}}, "reaction_enthalpy_at_298_K_kJ_mol": {"ωB97M-V": 214.4, "PW6B95-D3(BJ)": 218.2, "PBE0-D3(BJ)": 211.1, "r²SCAN-D4": 225.2, "CCSD(T)": 223.9, "range": "14.1 kJ/mol, 6% of their mean size", "signs": "agree"}, "of_which_zero_point_kJ_mol": 13.0, "reaction_entropy_at_298_K_J_mol_K": 19.1, "ωB97M-V_reaction_free_energy_at_1_bar_kJ_mol": {"100 °C": 206.9, "200 °C": 204.7, "300 °C": 202.8, "400 °C": 201.1}, "paths": [{"whole_spin": "singlet", "tries": 64, "path": "The lowest found. A lower one may exist.", "stages": [{"no_barrier": "On the potential the free products can fall together into the reactants' complex with no barrier. ωB97X-D3(BJ) single points at 21 places on that approach, from +1 to -223 kJ/mol over those molecules in their lowest spins, show none over 4 kJ/mol, though one between two of them wouldn't show, and that functional and basis tend to bind more than ωB97M-V does."}], "lowest_complexes_found": [{"what": "the products' complex", "enthalpy_over_the_free_reactants_at_298_K_kJ_mol": {"ωB97M-V": 131.9, "PW6B95-D3(BJ)": 142.7, "PBE0-D3(BJ)": 134.8, "r²SCAN-D4": 145.5, "range": "13.6 kJ/mol, 10% of their mean size", "signs": "agree"}, "entropy_at_298_K_J_mol_K": -97.7, "parting": ["Hf–O 2.30 Å, order 0.29", "H–H 2.39 Å, order 0.00"], "forming": ["Hf–H 1.88 Å, order 0.94", "H–O 0.96 Å, order 0.95"], "charge_on_the_first_reactants_atoms_e": 0.0}]}], "rates": {"no_saddle": "The methods enter only by the reaction's free energy, so their agreement says nothing of the rate's error.", "°C": [100, 200, 300, 400], "log10_rate_constant_cm3_per_molecule_and_s": {"ωB97M-V": [-38.3, -31.9, -27.8, -24.8], "PW6B95-D3(BJ)": [-38.9, -32.3, -28.1, -25.1], "PBE0-D3(BJ)": [-37.9, -31.6, -27.5, -24.6], "r²SCAN-D4": [-39.8, -33.1, -28.7, -25.7], "CCSD(T)": [-39.7, -33.0, -28.6, -25.6], "range": [1.9, 1.5, 1.2, 1.1]}, "ωB97M-V_log10_chance_per_collision": [-29.5, -23.2, -19.1, -16.2], "ωB97M-V_limited_at_300_°C_by": "the products' parting, so this is only a ceiling, and the need to line up can make the real rate far lower"}, "run_times": ["search over shapes, conformers and spins, with the learned potential OrbMol-v2, 4 runs (2 to 9 atoms): 12 to 16 s each on 4 vCPUs (AMD EPYC, Intel Xeon).", "ωB97X-D3(BJ) relaxations and vibrations, and single points in four functionals, in PySCF, 4 runs (2 to 9 atoms): 8 to 253 s each on 4 vCPUs (AMD EPYC, Intel Xeon).", "search for a reaction's path, with the learned potential OrbMol-v2 (11 atoms): 189 s on 16 vCPUs (AMD EPYC).", "ωB97X-D3(BJ) single points along a path, in PySCF (11 atoms): 94 s on 4 vCPUs (AMD EPYC).", "ωB97X-D3(BJ) relaxation of a complex, its vibrations, and single points in four functionals, in PySCF (11 atoms): 255 s on 4 vCPUs (AMD EPYC).", "CCSD(T) in a triple-zeta basis, and MP2 in that and a quadruple-zeta one, in PySCF (9 atoms): 240 s on 8 vCPUs (AMD EPYC).", "CCSD(T) in a triple-zeta basis, and MP2 in that and a quadruple-zeta one, in PySCF, 3 runs (2 to 6 atoms): 4 to 21 s each on 4 vCPUs (AMD EPYC)."]}